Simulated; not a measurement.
{"title": "Ordered monolayers of R–CH=CH₂ (R = 11-aminoundecyl) on Si(100)-(2×1), with one H on each dimer atom", "method": "Plane-wave PAW DFT in VASP 6.6.1, at 0 K with no vibrations. rev-vdW-DF2 relaxed the structures, and r²SCAN+rVV10, optB88-vdW and BEEF-vdW are single points on those. The three vdW-DFs use VASP's recommended PAW datasets at 500 eV, and r²SCAN+rVV10 harder ones at 600 eV. The single points have real-space projectors, a dipole correction and on a metal a finer mesh of k-points than the relaxations. Smearing is Gaussian, of 0.15 eV on a metal and otherwise 0.03, and energies are extrapolated to none. At each density, rigid molecules with extended chains were packed from random starts, the learned potential PET-MAD-S with D3 relaxed and varied the best of those, and DFT relaxed the lowest few. The free molecule is the lowest of up to four conformers, with its chain extended.", "known_errors": "This kind of calculation missed our marks against measured monolayers, each of which was compared at its measured density, or else at the one with the lowest energy per molecule. For 33 layers the change of work function was off by 0.5 to 0.6 eV (69 to 87%, by the functional), mostly too negative, which is about as poor as guessing one value. Only 8 of those were measured from a clean face, and there rev-vdW-DF2 was off by 0.4 eV (56%). The tilts of 22 were off by 23° (109%), mostly too large. The thicknesses of 13 were off by 18%, and the densities of 18 by 19%, both mostly too small. The energies are unchecked. A second, harder search of 55 random layers found a packing over 0.1 eV lower for 3 of them, by up to 0.3 eV (16%). It moved their changes of work function, which depend strongly on the packing, by about 0.14 eV (12%) on average, and by up to 1.6 eV. Finer k-points moved 16 layers' energies by at most 0.02 eV (0.3% on average). The layer is a perfect crystal with at most three molecules in its cell, on a flat face. So small a cell can space the heads unevenly, which overstates a layer's crowding. A real layer has disordered chains, domains and pinholes, and may rebuild the face, as thiolates do on Cu, Ag and Au by binding adatoms. The search started from the stated form of the head, with acidic protons free to move, so another form may be lower. No barrier to forming the layer, or to its falling apart, was calculated. The energies leave out the entropy that a gas loses on binding, and any solvent, so they don't by themselves say which density forms. ", "face": {"name": "Si(100)-(2×1), with one H on each dimer atom", "made": "The slab was cut from the bulk crystal, with 7 atomic layers and an H-capped back. The lowest 2 layers and their H are held. It keeps the lattice constants of r²SCAN+rVV10, and was relaxed again in each layer's own cell.", "caveat": "This is the flat monohydride, whereas a wafer that was last cleaned in HF is rougher and richer in H."}, "molecule": {"formula": "C₁₃H₂₇N", "smiles": "C=CCCCCCCCCCCCN", "R": "11-aminoundecyl"}, "equation": "Si–H* + R–CH=CH₂ → Si–CH₂CH₂R*", "notation": "* marks what is on the face, and a negative energy is downhill from the clean face and the gas. A tilt is from the face's normal, and the thickness runs from the clean face's highest atom to each molecule's highest, both other than H, and is averaged over the cell's molecules. The change of work function is that of the vacuum level over the face, against that under the slab. It leaves out band bending.", "layers": [{"molecules_per_nm²": 3.38, "area_per_molecule_Å²": 29.5, "molecules_in_the_cell": 2, "k_points": "2×2", "energy_of_the_equation_per_molecule_eV": {"rev-vdW-DF2": -2.44, "r²SCAN+rVV10": -2.55, "optB88-vdW": -2.85, "BEEF-vdW": -1.84}, "energy_per_area_in_rev-vdW-DF2_eV_per_nm²": -8.3, "change_of_work_function_eV": {"rev-vdW-DF2": -1.39, "r²SCAN+rVV10": -1.39, "optB88-vdW": -1.38, "BEEF-vdW": -1.37}, "tilt_of_each_tail_degrees": [56, 56], "thickness_Å": 10.7, "gauche_bonds_within_the_cell's_tails": 0, "each_molecule's_bonds_to_the_face_Å": ["C–Si 1.91", "C–Si 1.91"], "packings_relaxed_with_the_potential": 80, "DFT's_other_packings_above_it_eV_per_molecule": [0.01, 0.02]}], "structure_of_one_layer": {"molecules_per_nm²": 3.38, "cell_Å": [[5.436, -5.436, 0.0], [5.436, 5.436, 0.0], [0.0, 0.0, 48.0]], "atoms_Å": ["Si -0.00 -0.00 1.93 held", "H 4.63 4.63 1.01 held", "H 0.81 0.81 1.01 held", "Si 5.44 0.00 1.93 held", "H 4.63 -0.80 1.00 held", "H 6.24 0.80 1.00 held", "Si 4.08 1.36 3.29 held", "Si 4.08 -4.08 3.29 held", "Si 2.74 -0.02 4.66", "Si 8.13 0.02 4.66", "Si 6.79 1.36 6.11", "Si 1.36 1.36 5.95", "Si 5.42 0.02 7.52", "Si 0.01 -0.00 7.28", "Si 4.12 -4.15 8.75", "Si 4.00 1.44 8.81", "Si 8.64 -0.52 9.96", "H 8.28 -0.19 11.38", "Si 2.20 0.53 10.05", "Si 2.72 2.72 1.93 held", "H 1.91 1.91 1.01 held", "H 3.52 3.52 1.01 held", "Si 2.72 -2.72 1.93 held", "H 7.35 1.91 1.00 held", "H 3.52 -1.91 1.00 held", "Si 1.36 -1.36 3.29 held", "Si 6.79 -1.36 3.29 held", "Si 5.46 2.70 4.65", "Si 5.41 -2.69 4.66", "Si 4.07 -1.35 6.11", "Si 4.08 4.08 5.95", "Si 2.70 -2.70 7.52", "Si 2.72 2.72 7.28", "Si 6.84 -1.43 8.76", "Si 6.72 4.16 8.81", "Si 5.92 -3.24 9.96", "H 5.56 -2.90 11.38", "Si 4.92 3.25 10.05", "C 5.40 3.01 11.89", "C 6.71 2.24 12.10", "C 7.24 2.27 13.53", "C 8.54 1.47 13.68", "C 9.18 1.50 15.06", "C 10.45 0.65 15.13", "C 11.11 0.65 16.51", "C 12.38 -0.21 16.57", "C 13.03 -0.22 17.95", "C 14.28 -1.10 18.01", "C 14.95 -1.14 19.38", "C 16.20 -2.03 19.40", "C 16.89 -2.10 20.76", "N 18.09 -2.95 20.67", "H 4.57 2.53 12.43", "H 5.48 4.03 12.31", "H 6.56 1.19 11.78", "H 7.49 2.64 11.42", "H 7.41 3.32 13.84", "H 6.48 1.87 14.23", "H 9.27 1.83 12.93", "H 8.34 0.42 13.40", "H 8.45 1.13 15.81", "H 9.41 2.54 15.35", "H 10.21 -0.39 14.83", "H 11.17 1.02 14.37", "H 11.36 1.69 16.80", "H 10.39 0.28 17.26", "H 12.13 -1.25 16.27", "H 13.11 0.15 15.82", "H 12.30 -0.56 18.71", "H 13.30 0.81 18.24", "H 15.01 -0.74 17.26", "H 14.02 -2.13 17.70", "H 14.23 -1.51 20.14", "H 15.22 -0.11 19.69", "H 16.92 -1.66 18.65", "H 15.93 -3.05 19.08", "H 17.20 -1.09 21.07", "H 16.16 -2.45 21.52", "H 17.81 -3.89 20.38", "H 18.53 -3.05 21.59", "C 2.68 0.29 11.89", "C 3.99 -0.48 12.10", "C 4.52 -0.45 13.54", "C 5.82 -1.25 13.68", "C 6.46 -1.22 15.06", "C 7.73 -2.06 15.13", "C 8.39 -2.07 16.51", "C 9.66 -2.93 16.57", "C 10.32 -2.94 17.95", "C 11.56 -3.82 18.01", "C 12.23 -3.86 19.38", "C 13.48 -4.75 19.39", "C 14.17 -4.82 20.75", "N 15.38 -5.66 20.66", "H 1.85 -0.19 12.43", "H 2.76 1.32 12.31", "H 3.84 -1.53 11.79", "H 4.77 -0.08 11.42", "H 4.69 0.60 13.84", "H 3.76 -0.85 14.23", "H 6.55 -0.89 12.93", "H 5.62 -2.30 13.40", "H 5.73 -1.59 15.82", "H 6.69 -0.17 15.35", "H 7.49 -3.10 14.84", "H 8.45 -1.70 14.37", "H 8.64 -1.03 16.80", "H 7.67 -2.43 17.26", "H 9.41 -3.96 16.27", "H 10.39 -2.56 15.82", "H 9.58 -3.28 18.71", "H 10.58 -1.90 18.24", "H 12.29 -3.46 17.26", "H 11.30 -4.85 17.70", "H 11.51 -4.23 20.13", "H 12.50 -2.84 19.69", "H 14.21 -4.37 18.64", "H 13.21 -5.77 19.08", "H 14.49 -3.81 21.06", "H 13.44 -5.17 21.51", "H 15.10 -6.61 20.37", "H 15.82 -5.76 21.58"]}, "run_times": ["rev-vdW-DF2 relaxation of a molecule in VASP, with the learned potential PET-MAD-S choosing the steps, 4 runs (41 atoms): 281 to 380 s each on 32 vCPUs (AMD EPYC, Intel Xeon).", "single points of a molecule in VASP, in rev-vdW-DF2, optB88-vdW, BEEF-vdW (41 atoms): 623 s on 32 vCPUs (Intel Xeon).", "single points of a molecule in VASP, in r²SCAN+rVV10 (41 atoms): 408 s on 32 vCPUs (AMD EPYC).", "search over packings with the learned potential PET-MAD-S and D3 (122 atoms): 522 s on 32 vCPUs (Intel Xeon).", "rev-vdW-DF2 relaxation in VASP, with the learned potential PET-MAD-S choosing the steps, 3 runs (122 atoms): 510 to 1,170 s each on 32 vCPUs (AMD EPYC).", "rev-vdW-DF2 relaxation in VASP, with the learned potential PET-MAD-S choosing the steps, 3 runs (40 atoms): 523 to 716 s each on 16 vCPUs (AMD EPYC).", "single points in VASP, in rev-vdW-DF2, optB88-vdW, BEEF-vdW (122 atoms): 657 s on 32 vCPUs (Intel Xeon).", "single points in VASP, in r²SCAN+rVV10, 2 runs (40 to 122 atoms): 527 to 760 s each on 32 vCPUs (AMD EPYC).", "single points in VASP, in rev-vdW-DF2, with spin (122 atoms): 557 s on 32 vCPUs (AMD EPYC).", "single points in VASP, in rev-vdW-DF2, optB88-vdW, BEEF-vdW (40 atoms): 760 s on 16 vCPUs (AMD EPYC)."]}